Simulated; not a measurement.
{"formula": "FrRaP", "space_group": "Pnma", "property": "electric field gradients and quadrupole couplings", "method": {"name": "r²SCAN+rVV10", "program": "dft", "known_error": "In our tests on 74 crystals, 83 quadrupole couplings of various elements lay typically 10% from the measured ones, and within 25% four times in five, though small ones can be far off."}, "notes": ["The gradients are for atoms at rest. Vzz is the tensor's principal value of largest size.", "We haven't compared a gradient at Fr and Ra with measurement, so the known error doesn't cover it.", "The values leave out spin–orbit coupling.", "The remaining notes are on the crystal's structure and ground state.", "Nearly all the compounds of Fr and Ra from which the hull is built are copies of like elements' compounds, so a missing competing phase is likelier than usual."], "caution": "The crystal's structure or ground state is in some doubt; see the notes after the results.", "structure": {"cell": {"a": 9.344, "b": 5.55, "c": 9.523}, "sites": [["Fr", "4c", 0.0205, 0.25, 0.1646], ["Ra", "4c", 0.1535, 0.25, 0.5828], ["P", "4c", 0.3027, 0.25, 0.8957]], "relaxed_in": "r²SCAN+rVV10", "starting_structure": "a guess, made by putting other elements into another crystal's structure, with its cell estimated from like compounds, by learned potentials and a fit to DFT's volumes"}, "values": {"sites": {"Fr": {"Vzz_1e21_V_per_m2": 9.16, "asymmetry": 0.77, "Vzz_axis": "at 53° to its shortest bond (to P)"}, "Ra": {"Vzz_1e21_V_per_m2": 15.5, "asymmetry": 0.36}, "P": {"Vzz_1e21_V_per_m2": 0.73, "asymmetry": 0.16}}}, "ground_state": {"method": "r²SCAN+rVV10", "program": "dft", "energy_above_hull_meV_per_atom": 0, "magnetic_order": "none"}, "notes_on_the_results": {"notes": ["The remaining notes are on the crystal's structure and ground state.", "At its size, the gap in r²SCAN+rVV10 is typically 20 to 40% too narrow, by our tests, and can be under half the real one."]}, "run_times": {"this_property": ["r²SCAN+rVV10 single point with electric field gradients (12 atoms, 90 k-points): 92 s on 4 vCPUs (Intel Xeon)."]}}